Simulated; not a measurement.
{"material": "P-4m2 HgCdTe₂(100) [zincblende (110)] on P6₃mc BeO(11-20)", "family": "junctions of semiconductors and insulators", "design": {"substrate": "BeO", "film": "HgCdTe2", "fit": 1}, "method": "One abrupt interface between two stoichiometric slabs in vacuum, at 0 K, with the film strained to the substrate. Indices are on the axes of each space group's standard setting. Each crystal was relaxed beforehand in r²SCAN+rVV10 in VASP. The learned potential PET-MAD ranked its faces and endings, and with D3 chose the arrangement, and but for magnetic metals and some other magnets set the film's thinning and inner displacements and each slab's far face, which DFT holds as they are. r²SCAN+rVV10 in our DFT code (PAW, 480 eV, dipole correction) relaxed up to 6 Å on each side of the interface, and the same atoms of each slab alone, for up to three pairs of endings. The values are those of the pair with the highest work of separation less the cost of its two cuts, which is the potential's less what the bare slabs gain in DFT. Band edges are those of the unstrained bulk crystals in HSE06, plus any spin–orbit shift from r²SCAN in VASP, lined up by the atoms' potentials in each slab's middle, and followed to the interface along any field there.", "check_against_measurements": {"summary": "The valence offsets were compared with published measurements on 103 pairs, whatever face was measured, and the conduction offsets on 40, many of them derived from measured gaps. They were 0.91 and 0.93 eV off (root mean square). Half of the valence offsets were within 0.38 eV, but 19 missed by over 1 eV, and the worst by 3.9 eV. Sorted afterwards, those with a face that is said to be made neutral by a partly filled plane, or with a warning of a field, did no better than predicting no change, and those with a gap of over 6 eV were about 1.2 eV off. The work and the dipole are unchecked. About a fifth of the library was added after this comparison: most of its magnets, ordered alloys and semimetals, every crystal of over 24 atoms, and those with Pr, Nd or a noble gas.", "properties": {"valence offset": {"bar": "missed, with a mean error in a change of 0.92 eV, against a bar of 0.35 and 1.76 for predicting no change", "least_change_taken_as_resolved": "0.95 eV"}, "conduction offset": {"bar": "missed, with a mean error in a change of 0.70 eV, against a bar of 0.35 and 1.42 for predicting no change", "least_change_taken_as_resolved": "0.95 eV"}}}, "warnings": ["Spin–orbit coupling may close or invert HgCdTe₂'s gap, which these edges don't allow for, so they may be out by a few tenths of an eV.", "Under this face, HgCdTe₂'s ordered cell has planes with unlike shares of Hg and Cd, where a random alloy's are alike. So its bare levels and the values belong to this ordering and ending, and needn't be the alloy's.", "HgCdTe₂ is a small ordered cell, which stands for a crystal whose mixed atoms are usually disordered. Its gap and band edges may differ from a random one's by a few tenths of an eV.", "Nothing tests how far the two crystals would react in time, or whether this interface could be grown. Other faces, endings or oxygen contents can give very different values."], "substrate": {"formula": "BeO", "space_group": "P6_3mc", "lattice_lengths_A": [2.689, 2.689, 4.366], "face": "(11-20)", "cells_in_the_ending": 1, "outer_planes_before_relaxing": "Be₂O₂, Be₂O₂ at 1.3 Å, Be₂O₂ at 2.7 Å", "on_the_relaxed_bare_face": "each element's outermost atom lies at a depth of 0.0 Å for O and 0.2 Å for Be", "hse06_gap_eV": 9.59, "r2scan_rvv10_gap_without_spin_orbit_coupling_eV": 8.51, "spin_orbit_coupling_included": false, "bare_ionisation_energy_eV": 8.56, "bare_electron_affinity_eV": -1.03}, "film": {"formula": "HgCdTe2", "space_group": "P-4m2", "lattice_lengths_A": [4.609, 4.609, 6.555], "face": "(100)", "cells_in_the_ending": 1, "outer_planes_before_relaxing": "CdTe, HgTe at 2.3 Å", "on_the_relaxed_bare_face": "each element's outermost atom lies at a depth of 0.0 Å for Te, 0.8 Å for Cd and 2.4 Å for Hg", "note": "The lattice lengths are the unstrained crystal's, and the bare levels the strained film's.", "hse06_gap_eV": 0.43, "r2scan_rvv10_gap_without_spin_orbit_coupling_eV": 0.29, "spin_orbit_coupling_included": true, "bare_ionisation_energy_eV": 5.11, "bare_electron_affinity_eV": 4.67}, "fit": "2 cells of HgCdTe₂(100) on 3 of BeO(11-20), with [010] along [1-100], in 61.0 Å² and 184 atoms; the film is strained by +1.0% and −0.1% in the plane and −0.2% along its normal", "values": {"valence_offset_eV": 3.37, "conduction_offset_eV": -5.8, "work_of_separation_J_per_m2": 0.24, "shortest_distance_across_A": 3.25, "interface_dipole_eV": -0.09, "alignment": "straddling (type I), with the lower conduction edge in HgCdTe₂ and the higher valence edge in HgCdTe₂"}, "standard_errors": {"valence_offset_eV": 0.02, "conduction_offset_eV": 0.02, "interface_dipole_eV": 0.08}, "definitions": {"valence_offset_eV": "The film's valence edge less the substrate's.", "conduction_offset_eV": "The film's conduction edge less the substrate's.", "work_of_separation_J_per_m2": "The energy to part the interface into two relaxed slabs, with the film still strained.", "shortest_distance_across_A": "The shortest distance between an atom of the substrate and one of the film.", "interface_dipole_eV": "How far joining raises the film's levels against the substrate's, from where a common vacuum level puts them.", "standard_errors": "Rough allowances for tied endings, a field in a slab, charge in r²SCAN's bands or a semimetal's gap on the k-mesh. They aren't statistical, and leave out the method's own error."}, "search": ["the learned potential PET-MAD, with D3's dispersion, relaxed 32 placings of 2 pairs of endings, and has a work of separation of 0.27 J/m² for this one", "BeO ends, before relaxing and in one cell of its face, in Be₂O₂, Be₂O₂ at 1.3 Å, Be₂O₂ at 2.7 Å", "HgCdTe₂ ends, before relaxing and in one cell of its face, in CdTe, HgTe at 2.3 Å", "HgCdTe₂'s indices are on its ordered cell's axes, and its (100) is the (110) face of its parent zincblende"], "other_endings": ["in the same DFT with HgCdTe₂ ending in HgTe, CdTe at 2.3 Å, which ranks 0.00 J/m² behind: valence offset +3.41 eV, conduction offset −5.75 eV, dipole +0.07 eV and work of separation 0.24 J/m², with a bare ionisation energy of 5.21 eV for HgCdTe₂ and Te–O nearest across (its joined cell's furthest atom, of Hg, moved 0.77 Å)", "another pair of endings ties with the first, in this ranking or in the potential's alone, so its values could have come first"], "bonding": "shortest distance across 3.25 Å (Te–O, the film's atom first); contacts within 1.17 times their covalent radii and 0.7 Å of both atoms' shortest: none", "structure": {"cell_A": [[0.0, 4.657, 0.0], [-13.099, 0.0, 0.0], [0.0, 0.0, 51.84]], "symbols": "Be Be O O Be Be O O Be Be O O Be Be O O Be Be O O Be Be O O Be Be O O Be Be O O Be Be O O Be Be O O Be Be O O Be Be O O Be Be O O Be Be O O Be Be O O Be Be O O Be Be O O Be Be O O Be Be O O Be Be O O Be Be O O Be Be O O Be Be O O Be Be O O Be Be O O Be Be O O Be Be O O Be Be O O Be Be O O Be Be O O Be Be O O Be Be O O Be Be O O Be Be O O Be Be O O Be Be O O Hg Te Cd Te Hg Te Cd Te Hg Te Cd Te Hg Te Cd Te Hg Te Cd Te Hg Te Cd Te Hg Te Cd Te Hg Te Cd Te Hg Te Cd Te Hg Te Cd Te", "substrate_atoms": 144, "positions_from_the_learned_potential_A": [[-4.47, 0.61, 6.91], [-6.66, 4.05, 6.91], [-5.98, 0.76, 6.73], [-8.16, 3.9, 6.73], [-4.36, 3.09, 7.99], [-6.55, 1.57, 7.99], [-6.01, 3.11, 8.02], [-8.19, 1.55, 8.02], [-4.37, 0.77, 9.4], [-6.55, 3.89, 9.4], [-6.02, 0.78, 9.38], [-8.2, 3.88, 9.38], [-4.37, 3.1, 10.72], [-6.55, 1.55, 10.72], [-6.02, 3.1, 10.72], [-8.2, 1.55, 10.72], [-4.37, 0.78, 12.06], [-6.55, 3.88, 12.06], [-6.02, 0.78, 12.06], [-8.2, 3.88, 12.06], [-4.37, 3.1, 13.41], [-6.55, 1.55, 13.41], [-6.02, 3.1, 13.41], [-8.2, 1.55, 13.41], [-4.37, 0.78, 14.75], [-6.55, 3.88, 14.75], [-6.02, 0.78, 14.75], [-8.2, 3.88, 14.75], [-4.37, 3.1, 16.1], [-6.55, 1.55, 16.1], [-6.02, 3.1, 16.1], [-8.2, 1.55, 16.1], [-4.37, 0.77, 17.43], [-6.55, 3.88, 17.43], [-6.01, 0.77, 17.43], [-8.2, 3.88, 17.44], [-4.37, 3.1, 18.75], [-6.56, 1.56, 18.74], [-6.02, 3.11, 18.78], [-8.2, 1.56, 18.77], [-4.36, 0.75, 20.16], [-6.55, 3.9, 20.16], [-6.01, 0.78, 20.13], [-8.2, 3.9, 20.14], [-4.47, 2.92, 21.23], [-6.67, 1.74, 21.2], [-5.97, 3.08, 21.44], [-8.16, 1.61, 21.4], [-0.11, 0.61, 6.91], [-2.29, 4.05, 6.91], [-1.61, 0.76, 6.73], [-3.79, 3.9, 6.73], [-13.1, 3.09, 7.99], [-2.18, 1.57, 7.99], [-1.65, 3.11, 8.02], [-3.83, 1.55, 8.02], [-0.0, 0.77, 9.4], [-2.19, 3.89, 9.4], [-1.65, 0.78, 9.38], [-3.83, 3.88, 9.38], [-0.0, 3.1, 10.72], [-2.18, 1.55, 10.72], [-1.65, 3.1, 10.72], [-3.83, 1.55, 10.72], [-0.0, 0.78, 12.06], [-2.18, 3.88, 12.06], [-1.65, 0.78, 12.06], [-3.83, 3.88, 12.06], [-0.0, 3.1, 13.41], [-2.18, 1.55, 13.41], [-1.65, 3.1, 13.41], [-3.83, 1.55, 13.41], [-0.0, 0.78, 14.75], [-2.18, 3.88, 14.75], [-1.65, 0.78, 14.75], [-3.83, 3.88, 14.75], [-0.0, 3.1, 16.1], [-2.18, 1.55, 16.1], [-1.65, 3.1, 16.1], [-3.83, 1.55, 16.1], [-0.0, 0.78, 17.43], [-2.19, 3.88, 17.43], [-1.65, 0.77, 17.44], [-3.83, 3.88, 17.44], [-0.01, 3.1, 18.74], [-2.19, 1.55, 18.76], [-1.65, 3.1, 18.77], [-3.83, 1.54, 18.78], [-0.0, 0.75, 20.16], [-2.18, 3.88, 20.15], [-1.65, 0.76, 20.13], [-3.83, 3.87, 20.13], [-0.12, 2.92, 21.2], [-2.29, 1.68, 21.26], [-1.62, 3.04, 21.4], [-3.8, 1.56, 21.43], [-8.84, 0.61, 6.91], [-11.02, 4.05, 6.91], [-10.34, 0.76, 6.73], [-12.53, 3.9, 6.73], [-8.73, 3.09, 7.99], [-10.91, 1.57, 7.99], [-10.38, 3.11, 8.02], [-12.56, 1.55, 8.02], [-8.74, 0.77, 9.4], [-10.92, 3.89, 9.4], [-10.38, 0.78, 9.38], [-12.57, 3.88, 9.38], [-8.73, 3.1, 10.72], [-10.92, 1.55, 10.72], [-10.38, 3.1, 10.72], [-12.57, 1.55, 10.72], [-8.73, 0.78, 12.06], [-10.92, 3.88, 12.06], [-10.38, 0.78, 12.06], [-12.57, 3.88, 12.06], [-8.73, 3.1, 13.41], [-10.92, 1.55, 13.41], [-10.38, 3.1, 13.41], [-12.57, 1.55, 13.41], [-8.73, 0.78, 14.75], [-10.92, 3.88, 14.75], [-10.38, 0.78, 14.75], [-12.57, 3.88, 14.75], [-8.73, 3.1, 16.1], [-10.92, 1.55, 16.1], [-10.38, 3.1, 16.1], [-12.57, 1.55, 16.1], [-8.73, 0.78, 17.43], [-10.92, 3.88, 17.43], [-10.38, 0.78, 17.44], [-12.56, 3.88, 17.44], [-8.74, 3.11, 18.76], [-10.92, 1.56, 18.75], [-10.38, 3.11, 18.78], [-12.57, 1.55, 18.78], [-8.73, 0.78, 20.15], [-10.91, 3.9, 20.16], [-10.38, 0.78, 20.13], [-12.56, 3.88, 20.13], [-8.84, 2.98, 21.28], [-11.02, 1.73, 21.23], [-10.35, 3.09, 21.44], [-12.52, 1.58, 21.44], [-9.87, 4.63, 44.33], [-4.62, 2.3, 45.11], [-6.07, 2.29, 42.68], [-7.7, 4.62, 42.59], [-9.42, 4.63, 40.32], [-4.5, 2.29, 40.31], [-6.14, 2.25, 38.02], [-7.75, 4.58, 38.02], [-9.42, 4.63, 35.72], [-4.5, 2.29, 35.72], [-6.14, 2.25, 33.42], [-7.75, 4.58, 33.42], [-9.42, 4.63, 31.12], [-4.5, 2.29, 31.12], [-6.14, 2.25, 28.82], [-7.75, 4.58, 28.82], [-9.3, 4.58, 26.41], [-4.43, 2.31, 26.57], [-6.5, 2.14, 24.72], [-7.86, 4.46, 24.06], [-3.32, 4.63, 44.33], [-11.17, 2.3, 45.11], [-12.62, 2.29, 42.68], [-1.15, 4.62, 42.59], [-2.87, 4.63, 40.32], [-11.05, 2.29, 40.31], [-12.69, 2.25, 38.02], [-1.2, 4.58, 38.02], [-2.87, 4.63, 35.72], [-11.05, 2.29, 35.72], [-12.69, 2.25, 33.42], [-1.2, 4.58, 33.42], [-2.87, 4.63, 31.12], [-11.05, 2.29, 31.12], [-12.69, 2.25, 28.82], [-1.2, 4.58, 28.82], [-2.75, 0.0, 26.41], [-10.98, 2.26, 26.57], [-13.04, 2.42, 24.71], [-1.31, 0.11, 24.06]], "relaxed_positions_A": [[-4.47, 0.61, 6.91], [-6.66, 4.05, 6.91], [-5.98, 0.76, 6.73], [-8.16, 3.9, 6.73], [-4.36, 3.09, 7.99], [-6.55, 1.57, 7.99], [-6.01, 3.11, 8.02], [-8.19, 1.55, 8.02], [-4.37, 0.77, 9.4], [-6.55, 3.89, 9.4], [-6.02, 0.78, 9.38], [-8.2, 3.88, 9.38], [-4.37, 3.1, 10.72], [-6.55, 1.55, 10.72], [-6.02, 3.1, 10.72], [-8.2, 1.55, 10.72], [-4.37, 0.78, 12.06], [-6.55, 3.88, 12.06], [-6.02, 0.78, 12.06], [-8.2, 3.88, 12.06], [-4.37, 3.1, 13.41], [-6.55, 1.55, 13.41], [-6.02, 3.1, 13.41], [-8.2, 1.55, 13.41], [-4.37, 0.78, 14.75], [-6.55, 3.88, 14.75], [-6.02, 0.78, 14.75], [-8.2, 3.88, 14.75], [-4.37, 3.1, 16.1], [-6.55, 1.55, 16.1], [-6.02, 3.1, 16.1], [-8.2, 1.55, 16.1], [-4.36, 0.77, 17.44], [-6.55, 3.88, 17.44], [-6.01, 0.78, 17.44], [-8.2, 3.89, 17.44], [-4.37, 3.1, 18.77], [-6.55, 1.56, 18.76], [-6.02, 3.11, 18.78], [-8.2, 1.56, 18.77], [-4.36, 0.75, 20.18], [-6.55, 3.9, 20.18], [-6.01, 0.78, 20.14], [-8.2, 3.9, 20.15], [-4.46, 2.93, 21.26], [-6.66, 1.72, 21.25], [-5.97, 3.08, 21.45], [-8.16, 1.62, 21.41], [-0.11, 0.61, 6.91], [-2.29, 4.05, 6.91], [-1.61, 0.76, 6.73], [-3.79, 3.9, 6.73], [-13.1, 3.09, 7.99], [-2.18, 1.57, 7.99], [-1.65, 3.11, 8.02], [-3.83, 1.55, 8.02], [-0.0, 0.77, 9.4], [-2.19, 3.89, 9.4], [-1.65, 0.78, 9.38], [-3.83, 3.88, 9.38], [-0.0, 3.1, 10.72], [-2.18, 1.55, 10.72], [-1.65, 3.1, 10.72], [-3.83, 1.55, 10.72], [-0.0, 0.78, 12.06], [-2.18, 3.88, 12.06], [-1.65, 0.78, 12.06], [-3.83, 3.88, 12.06], [-0.0, 3.1, 13.41], [-2.18, 1.55, 13.41], [-1.65, 3.1, 13.41], [-3.83, 1.55, 13.41], [-0.0, 0.78, 14.75], [-2.18, 3.88, 14.75], [-1.65, 0.78, 14.75], [-3.83, 3.88, 14.75], [-0.0, 3.1, 16.1], [-2.18, 1.55, 16.1], [-1.65, 3.1, 16.1], [-3.83, 1.55, 16.1], [-0.0, 0.78, 17.44], [-2.18, 3.88, 17.44], [-1.65, 0.77, 17.44], [-3.83, 3.88, 17.44], [-0.0, 3.1, 18.76], [-2.18, 1.54, 18.78], [-1.65, 3.1, 18.77], [-3.83, 1.54, 18.78], [0.0, 0.76, 20.18], [-2.18, 3.87, 20.17], [-1.65, 0.75, 20.15], [-3.83, 3.87, 20.14], [-0.11, 2.93, 21.25], [-2.29, 1.66, 21.31], [-1.62, 3.03, 21.41], [-3.81, 1.56, 21.45], [-8.84, 0.61, 6.91], [-11.02, 4.05, 6.91], [-10.34, 0.76, 6.73], [-12.53, 3.9, 6.73], [-8.73, 3.09, 7.99], [-10.91, 1.57, 7.99], [-10.38, 3.11, 8.02], [-12.56, 1.55, 8.02], [-8.74, 0.77, 9.4], [-10.92, 3.89, 9.4], [-10.38, 0.78, 9.38], [-12.57, 3.88, 9.38], [-8.73, 3.1, 10.72], [-10.92, 1.55, 10.72], [-10.38, 3.1, 10.72], [-12.57, 1.55, 10.72], [-8.73, 0.78, 12.06], [-10.92, 3.88, 12.06], [-10.38, 0.78, 12.06], [-12.57, 3.88, 12.06], [-8.73, 3.1, 13.41], [-10.92, 1.55, 13.41], [-10.38, 3.1, 13.41], [-12.57, 1.55, 13.41], [-8.73, 0.78, 14.75], [-10.92, 3.88, 14.75], [-10.38, 0.78, 14.75], [-12.57, 3.88, 14.75], [-8.73, 3.1, 16.1], [-10.92, 1.55, 16.1], [-10.38, 3.1, 16.1], [-12.57, 1.55, 16.1], [-8.73, 0.78, 17.44], [-10.91, 3.88, 17.44], [-10.38, 0.78, 17.44], [-12.56, 3.88, 17.44], [-8.73, 3.11, 18.78], [-10.92, 1.56, 18.77], [-10.38, 3.11, 18.78], [-12.57, 1.55, 18.79], [-8.73, 0.79, 20.17], [-10.91, 3.9, 20.18], [-10.38, 0.79, 20.14], [-12.56, 3.88, 20.14], [-8.84, 3.0, 21.31], [-11.01, 1.72, 21.26], [-10.36, 3.09, 21.45], [-12.52, 1.58, 21.45], [-9.86, 4.68, 44.37], [-4.61, 2.34, 45.15], [-6.06, 2.34, 42.72], [-7.69, 4.66, 42.63], [-9.4, 4.67, 40.35], [-4.49, 2.33, 40.35], [-6.13, 2.3, 38.05], [-7.74, 4.63, 38.05], [-9.4, 4.67, 35.76], [-4.49, 2.33, 35.75], [-6.13, 2.3, 33.45], [-7.74, 4.63, 33.46], [-9.4, 4.67, 31.16], [-4.49, 2.33, 31.15], [-6.13, 2.3, 28.86], [-7.74, 4.63, 28.86], [-9.31, 4.6, 26.47], [-4.42, 2.32, 26.6], [-6.53, 2.13, 24.81], [-7.86, 4.44, 24.09], [-3.31, 4.68, 44.37], [-11.16, 2.34, 45.15], [-12.61, 2.34, 42.72], [-1.14, 4.66, 42.63], [-2.85, 4.67, 40.35], [-11.04, 2.33, 40.35], [-12.68, 2.3, 38.05], [-1.19, 4.63, 38.05], [-2.85, 4.67, 35.76], [-11.04, 2.33, 35.75], [-12.68, 2.3, 33.45], [-1.19, 4.63, 33.46], [-2.85, 4.67, 31.16], [-11.04, 2.33, 31.15], [-12.68, 2.3, 28.86], [-1.19, 4.63, 28.86], [-2.76, 0.01, 26.48], [-10.97, 2.29, 26.6], [-13.08, 2.49, 24.81], [-1.31, 0.18, 24.09]], "largest_force_eV_per_A": 0.046}, "run_times": ["structure search with the learned potential PET-MAD and D3 (184 atoms): 424 s on 16 vCPUs (AMD EPYC).", "r²SCAN+rVV10 potentials and edges of a bulk crystal in our DFT code, 2 runs (4 atoms): 3 to 4 s each on 16 vCPUs (AMD EPYC).", "HSE06 band edges of a bulk crystal in our DFT code, 2 runs (4 atoms): 4 to 8 s each on 16 vCPUs (AMD EPYC).", "r²SCAN+rVV10 relaxation of a slab in our DFT code, 5 runs (40 to 184 atoms): 52 to 694 s each on 16 vCPUs (AMD EPYC, Intel Xeon).", "r²SCAN+rVV10 single point of a slab in our DFT code, 5 runs (40 to 184 atoms): 36 to 170 s each on 16 vCPUs (AMD EPYC)."]}